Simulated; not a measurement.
{"reaction": "Ir(hfac)(CO)2 + Si2H6 → Ir(SiH3)2(hfac)(CO)2", "what": "Oxidative addition in the gas: the metal inserts into the Si–SiH3 bond of Si2H6.", "abbreviations": {"hfac": "hexafluoroacetylacetonate, C5HO2F6"}, "about": "One reaction of two uncharged molecules in the gas. The first is a precursor for atomic layer or chemical vapour deposition, a fragment of one or the product of its earlier exchanges, and the other a co-reactant, etchant, by-product or radical that it may meet. Such reactions run where doses overlap, and are only analogues of those on a surface. The reaction was listed by rule, so the same pair may react faster in another way, and its molecules may never have been made. Each is taken as a monomer, though some, such as BH3 and many of Al's, dimerise. Formulas show which atoms are joined, and no multiple bonds.", "method": {"program": "PySCF 2.15.1, in Gaussian basis sets with density fitting. Elements beyond Kr have scalar-relativistic core potentials, and lighter ones no relativity.", "search": "The learned potential OrbMol-v2 searched each molecule's shapes, conformers and spins. It sought the path from random guesses with the bonds half made, and by drawing the free molecules together, and followed each saddle down on both sides. Isomers of one complex are taken to interconvert freely.", "structures": "The lowest few forms of each molecule and the lowest path's saddles were relaxed in ωB97X-D3(BJ), in def2-TZVP with def2-SVP on C and H. So were that path's intermediates, and the reactants' complex and the deepest one where the potential binds them by over 34 kJ/mol, in one whole spin. That functional also gave the harmonic vibrations (by finite differences), the dipoles, the Mayer bond orders and the Hirshfeld charges, whose free atoms are spherical, spin-restricted Hartree–Fock ones.", "energies": "Single points on those structures in def2-TZVPD, with no counterpoise correction. ωB97M-V is the main method, and each molecule has the spin that is lowest in it. Open shells are unrestricted, and so is a singlet saddle, pair's complex or molecule with a partly filled d shell, where ωB97X-D3(BJ) finds that lower. Those states were tested for stability only in that functional, from which the others start. The d⁰ molecules of Cr, Ru and Os were tested too, unless a doubt says otherwise, but are taken as open shells only where all four functionals prefer that by 8 kJ/mol or more, since exact exchange favours it. Other singlet molecules are restricted and untested. r²SCAN has no exact exchange, and usually puts barriers too low. Spin–orbit coupling is left out, but for the levels of free O, OH and halogen atoms, which are from separate first-order PBE0 runs in our DFT code.", "thermal_terms": "Ideal gases at 1 bar, of rigid rotors with unscaled harmonic vibrations, each in one conformer. The entropy of modes under about 100 cm⁻¹ is damped by Grimme's formula. All the methods share these terms.", "rates": "Transition-state theory from the free reactants over each saddle, with Eckart's tunnelling. That is in series with their meeting, as hard spheres 5 Å across, and with the products' parting, by detailed balance with such a meeting (or for a single product, with its falling apart at kT/h). They're forward rates, in the limit of high pressure, with any complex in a steady state. An error of 10 kJ/mol changes one eightfold at 300 °C. The shared entropies' error can be tenfold too, and isn't in the spread."}, "known_errors": ["Against measurements on small molecules, ωB97M-V missed three of our five marks. Its reaction enthalpies are off by 7 kJ/mol on average (8%) in 27 cases with no transition metal, which passed, and by 20 (24%) in 14 with one, which missed. Its 16 rates of abstraction are off threefold on average, which passed. Its 12 other rates are off twentyfold, and their changes between like cases by 106%, which missed. The worst are its only two of transition metals: Ti(NMe2)4 with NH3 is ten million times too slow, for no known reason, and Fe(CO)4 with H2, which changes spin, 20,000 times too fast. Its 20 activation energies are off by 7 kJ/mol (42%), which missed. In that order CCSD(T), which lacks that Ti case, is off by 6%, 16%, elevenfold, eightfold and 21%. Four more cases have no calculated rate. Nearly all the rates are of silanes and germanes, and none is of Mo, W, Ru, Rh or Ir, nor of an exchange between centres, a silylation, an addition to an oxo or a transfer of O.", "In 47 random cases with a rate, most of them small, a separate search from other random starts gave one over ten times higher in 1 (2%), by 300,000 times, and over ten times lower in 2.", "DFT refines only the potential's lowest saddle for a stage, unless that fails. "], "molecules": {"Ir(hfac)(CO)2": {"spin": "singlet", "charges_e": ["Ir +0.10"], "dipole_D": 0.32, "symmetry_number": 2}, "Si2H6": {"spin": "singlet", "reacting_bonds": ["Si–Si 2.33 Å, order 0.95"], "charges_e": ["Si +0.20"], "dipole_D": 0.0, "symmetry_number": 6}, "Ir(SiH3)2(hfac)(CO)2": {"spin": "singlet", "reacting_bonds": ["Ir–Si 2.40 Å, order 0.79", "Ir–Si 2.36 Å, order 0.90"], "charges_e": ["Ir +0.10"], "dipole_D": 1.91, "symmetry_number": 1}}, "the_parted_bond_in_the_product": "Si–Si 3.15 Å, order 0.13", "reaction_enthalpy_at_298_K_kJ_mol": {"ωB97M-V": -85.7, "PW6B95-D3(BJ)": -62.3, "PBE0-D3(BJ)": -67.7, "r²SCAN-D4": -66.7, "range": "23.4 kJ/mol, 33% of their mean size", "signs": "agree"}, "of_which_zero_point_kJ_mol": 4.7, "reaction_entropy_at_298_K_J_mol_K": -160.1, "ωB97M-V_reaction_free_energy_at_1_bar_kJ_mol": {"100 °C": -25.1, "200 °C": -8.1, "300 °C": 8.8, "400 °C": 25.6}, "paths": [{"whole_spin": "singlet", "tries": 176, "path": "The lowest found. A lower one may exist.", "stages": [{"saddle_between": "the reactants' complex and the product, by descents in DFT", "imaginary_mode_cm-1": "233i", "enthalpy_over_the_free_reactants_at_298_K_kJ_mol": {"ωB97M-V": 69.8, "PW6B95-D3(BJ)": 71.7, "PBE0-D3(BJ)": 68.4, "r²SCAN-D4": 68.9, "range": "3.3 kJ/mol, 5% of their mean size", "signs": "agree"}, "of_which_zero_point_kJ_mol": 4.3, "entropy_at_298_K_J_mol_K": -172.9, "parting": ["Si–Si 2.45 Å, order 0.85"], "forming": ["Ir–Si 2.87 Å, order 0.17", "Ir–Si 2.63 Å, order 0.33"], "charge_on_the_first_reactants_atoms_e": 0.09, "structure_Å": "Ir 0.00 0.00 0.00; C 0.48 0.33 -1.77; O 0.78 0.50 -2.85; C 0.11 1.82 0.35; O 0.15 2.94 0.59; O 0.91 -1.95 0.00; C 1.01 -2.72 0.99; C 0.52 -2.54 2.29; H 0.69 -3.32 3.03; C -0.16 -1.38 2.68; O -0.44 -0.36 2.00; C -0.66 -1.26 4.13; F -2.00 -1.13 4.14; F -0.12 -0.19 4.72; F -0.35 -2.34 4.87; C 1.80 -4.01 0.66; F 1.18 -4.67 -0.33; F 1.90 -4.84 1.71; F 3.04 -3.70 0.25; Si -1.78 -1.98 -1.07; H -3.01 -2.12 -1.90; H -1.81 -3.00 0.00; H -0.65 -2.23 -2.00; Si -2.61 0.17 -0.25; H -2.53 1.00 0.97; H -3.88 -0.59 -0.04; H -2.81 1.02 -1.45"}]}], "rates": {"°C": [100, 200, 300, 400], "log10_rate_constant_cm3_per_molecule_and_s": {"ωB97M-V": [-25.3, -23.1, -21.7, -20.6], "PW6B95-D3(BJ)": [-25.6, -23.3, -21.8, -20.8], "PBE0-D3(BJ)": [-25.1, -23.0, -21.5, -20.5], "r²SCAN-D4": [-25.2, -23.0, -21.6, -20.6], "range": [0.5, 0.3, 0.3, 0.3]}, "ωB97M-V_log10_chance_per_collision": [-15.8, -13.6, -12.2, -11.2], "ωB97M-V_limited_at_300_°C_by": "a saddle", "ωB97M-V_tunnelling_factor_at_the_highest_saddle": [1.0, 1.0, 1.0, 1.0]}, "doubts": ["A single product has to lose its energy in collisions, so at a reactor's low pressure the rate can be far lower, or the product may fall apart in another way."], "run_times": ["search over shapes, conformers and spins, with the learned potential OrbMol-v2, 2 runs (8 to 19 atoms): 16 to 81 s each on 4 vCPUs (AMD EPYC, Intel Xeon).", "ωB97X-D3(BJ) relaxations and vibrations, and single points in four functionals, in PySCF, 2 runs (19 to 27 atoms): 2,594 to 11,656 s each on 32 vCPUs (AMD EPYC).", "ωB97X-D3(BJ) relaxations and vibrations, and single points in four functionals, in PySCF (8 atoms): 60 s on 4 vCPUs (AMD EPYC).", "search over shapes, conformers and spins, with the learned potential OrbMol-v2 (27 atoms): 81 s on 16 vCPUs (Intel Xeon).", "search for a reaction's path, with the learned potential OrbMol-v2, 2 runs (27 atoms): 1,106 to 1,297 s each on 16 vCPUs (AMD EPYC).", "ωB97X-D3(BJ) saddle search and vibrations, and single points in four functionals, in PySCF (27 atoms): 13,791 s on 32 vCPUs (AMD EPYC)."]}